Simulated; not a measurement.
{"formula": "FrCuO", "space_group": "Cmcm", "property": "Bader charges", "method": {"name": "r²SCAN+rVV10, with Bader's analysis of the density", "program": "our DFT code", "known_error": "In our tests on over 100 crystals, our DFT code's and VASP's mean charges of an element differed by 0.01 e in the median, and by about 0.3 e at most, in perchlorates, where our DFT code's match a calculation with all the electrons."}, "notes": ["A Bader charge is not an oxidation state: in a salt it's usually smaller, and in an alloy it also counts how the atoms share the space.", "Our own script averages the atoms' charges, and gives any maximum of the density on a bond between two like atoms of a non-metal or metalloid to those atoms.", "The values leave out spin–orbit coupling.", "The remaining notes are on the crystal's structure and ground state.", "Nearly all the compounds of Fr from which the hull is built are copies of like elements' compounds, so a missing competing phase is likelier than usual.", "r²SCAN+rVV10 puts Cu's and Ag's filled d levels too high, so such a compound's gap is typically 0.8 to 1.5 eV too narrow, and can close."], "values": {"mean_charges_e": {"Fr": 0.8, "Cu": 0.41, "O": -1.22}, "mean_basin_volumes_Å3": {"Fr": 42.5, "Cu": 20.3, "O": 15.6}}, "structure": {"cell": {"a": 6.145, "b": 10.33, "c": 4.941}, "sites": [["Fr", "4c", 0, 0.3207, 0.25], ["Cu", "4a", 0, 0, 0], ["O", "4c", 0, 0.8715, 0.25]], "relaxed_in": "r²SCAN+rVV10", "starting_structure": "a guess, made by putting other elements into another crystal's structure, with its cell estimated from like compounds, by learned potentials and a fit to DFT's volumes"}, "ground_state": {"method": "r²SCAN+rVV10", "program": "our DFT code", "energy_above_hull_meV_per_atom": 0, "magnetic_order": "none"}, "run_times": {"this_property": ["Our DFT code, r²SCAN+rVV10 single point with Bader charges (6 atoms, 252 k-points): 32 s on 4 vCPUs (AMD EPYC)."]}}